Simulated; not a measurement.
{"series": "Local modes of C_i in zinc-blende GaAs, by charge", "what_changes": "the charge", "about": "These values are gathered from the members' own records, and the series may have further members that aren't given here. A pair of members is compared in the methods that have both. The methods disagree on it if two put it in opposite orders, each by more than any stated margin, and it's otherwise too close to tell if one is within that margin. Signs are counted likewise. A percentage is null where the mean size is within the margin. Agreement between methods doesn't show that they're right.", "quantities": [{"quantity": "the harmonic wavenumber of the highest local vibrational mode of the defect's light atoms and their neighbours, in cm⁻¹", "methods_and_checks": ["Plane-wave PAW DFT in VASP, by finite displacements, in cells of 64 to 224 sites. Each method relaxes the defect itself, on one fixed lattice. A mode counts as local only outside the host's phonon bands, so a defect with none may still vibrate faster than one whose mode lies in a gap between them. Another method's value is for the mode that is highest in r²SCAN, though it may not be that method's own highest. It's r²SCAN's value times their ratio, which may be from a smaller cell or fewer k-points. A small v is a vacancy. For modes of heavier atoms, r²SCAN passed a check against 45 measured lines in semiconductors, with none in an oxide. It found no mode for one. Its harmonic values of the rest were 2.0% off on average and 9% at worst, and its changes between defects in one host were 8% off, with the right sign in 269 of the 270 that were over 3%. HSE06 was about 2% off, and PBEsol and RPBE 3 to 4% too low."], "members": [{"member": "0", "note": "In r²SCAN it lies 173% above the host's phonon bands. The light atom with the largest share is C (89%), which is nearest to As at 1.84 Å and Ga at 1.96 Å. Its spin is undecided.", "r²SCAN": 779.0, "HSE06": 785.0, "PBEsol": 782.0, "RPBE": 782.0}, {"member": "+1", "note": "In r²SCAN it lies 166% above the host's phonon bands. The light atom with the largest share is C (90%), which is nearest to Ga at 1.89 Å and As at 1.92 Å.", "r²SCAN": 759.0, "HSE06": 770.0, "PBEsol": 735.0, "RPBE": 737.0}], "agreement": {"margin": 10.0, "all methods": {"on_each_member's_sign": {"agree": 2, "disagree": 0}, "on_each_pair's_order": {"agree": 1, "disagree": 0}}, "HSE06 against r²SCAN": {"on_each_member's_sign": {"agree": 2, "disagree": 0}, "on_each_pair's_order": {"agree": 1, "disagree": 0}, "mean_difference": 8.5, "mean_absolute_difference_as_percent_of_the_mean_size": 1.1, "mean_absolute_difference_in_changes_between_members_as_percent_of_their_mean_size": 25.0}, "PBEsol against r²SCAN": {"on_each_member's_sign": {"agree": 2, "disagree": 0}, "on_each_pair's_order": {"agree": 1, "disagree": 0}, "mean_difference": -10.5, "mean_absolute_difference_as_percent_of_the_mean_size": 1.8, "mean_absolute_difference_in_changes_between_members_as_percent_of_their_mean_size": 135.0}, "RPBE against r²SCAN": {"on_each_member's_sign": {"agree": 2, "disagree": 0}, "on_each_pair's_order": {"agree": 1, "disagree": 0}, "mean_difference": -9.5, "mean_absolute_difference_as_percent_of_the_mean_size": 1.6, "mean_absolute_difference_in_changes_between_members_as_percent_of_their_mean_size": 125.0}}}]}